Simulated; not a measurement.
{"film": "amorphous In–Ga–Zn oxide (In:Ga:Zn = 1:3:2)", "defect": "one H in an oxygen vacancy", "series": "Single H atoms in oxygen vacancies in amorphous In–Ga–Zn oxide (In:Ga:Zn = 1:3:2), from site to site", "method": "Plane-wave PAW DFT in our DFT code, at the one k-point (¼, ¼, ¼) and at the film's own fixed lattice. r²SCAN found the structures, with the middle of a smooth cutoff at 330 eV in the searches and then at 540 eV. HSE06, DD-PBE0 and HISS are single points at those structures, at 510 eV. DD-PBE0 has 1/ε∞ = 0.294 of exact exchange, by the film's calculated ε∞, and HISS is a double range-separated hybrid. An even number of electrons was relaxed without spin, and then tested for a lower magnetic state in r²SCAN, but in the hybrids only at saddles with a narrow gap. \"HSE06, relaxed\" is no single point, but has each structure converged again in HSE06. At each charge DFT relaxed starting structures about the site, and for a full shell that stayed there a learned potential proposed more. The lowest form at the site was taken, which needn't be the lowest in the cell. Where hops were searched, it then settled, step by step, into any lower minimum that it reaches with its electrons kept, either over less than 0.2 eV or, if that minimum is no hop away, by a way no higher than its lowest hop. Values are for the settled form unless they say otherwise. Only forms with the H on metal were searched, and a hydroxyl beside trapped electrons may lie lower. Further electrons count as the defect's if a metal within 4.2 Å of the H has a good share of them, so their trap may be a new bond beside it. Some starts at −1 moved metals or an O by 1 to 3 Å to make room for one, and how fast such a form arises is unknown. The learned potential followed up only the first round of those starts, and only where that gave a new or lower form. A hop moves an O or H by over 1.5 Å to another site, or changes what an H is bonded to. It keeps any trapped electrons at every minimum and saddle on its way, and in r²SCAN has a barrier back of at least 0.15 eV. Its barrier is r²SCAN's highest saddle over the start, with no zero-point energy or correction for images. Where it has several, those within 0.1 eV of that one were tested too, and some lower ones, as where its prefactor is large. Its rate adds the waiting time over any of them that lengthens the wait by a quarter or more in some method. An untested one may still be the slowest. A rate is along that one way, and counts no time in any minimum but the start. A hop's end may fall further. A single hop may be undone, so these aren't the activation energies of diffusion. Climbing-image nudged elastic bands (NEBs) ran towards the likeliest neighbouring minima. A saddle was sought at each hump, and any that converged was relaxed down both sides, until saddles, or NEBs with no hump, joined the two ends, or a few rounds had run. The lowest hops found are given, with each sort of end in turn. Rates are from harmonic transition-state theory with quantum modes and no thermal expansion, times Skodje and Truhlar's tunnelling factor for a parabolic barrier. A prefactor is one saddle's rate divided by exp(−barrier/kT), so it includes the zero-point energy, which the barrier leaves out. Every method's rate has r²SCAN's prefactor, in which any other mode within 15 cm⁻¹ of zero counts as 15. The modes are the whole cell's, at the lower cutoff. Structures and charges are r²SCAN's. In, Ga and Zn count as bonded to O within 2.65, 2.35 and 2.5 Å, and to H within 2.45, 2.2 and 2.25. A bond to O is broken or made if it passes that by 0.15 Å on both sides. Coordinates are in Å from the O, the vacant site, the H or the middle of two H.", "film's_making": "The film is modelled by 8 cubic, periodic and stoichiometric cells of 168 atoms, with no surface and no hydrogen of their own. A learned potential cooled each from a melt, at 10 K/ps from 1,900 to 700 K, at no pressure. r²SCAN relaxed the cells to zero pressure, though a cube keeps a shear stress of about 1 GPa, and aged them: it put a vacancy (neutral, and +2) or a proton at each O, or a hydride beside each metal atom, relaxed, undid that and relaxed again, and kept any form that was over 0.04 eV lower with no O–O or metal–metal bond. A wider search can still find lower ones. A sputtered or ALD film isn't made so, and its structure may differ.", "known_errors": "At 34 sites r²SCAN's search was repeated with twice the effort and another seed. Of their 50 lowest barriers, 37 stayed within 0.05 eV. The rest moved by a median of 24%, and three several-fold, mostly as the defect began in another form. At the full cutoff and with opposite finite differences, 12 hops' r²SCAN prefactors moved by 0.08 of a decade (root mean square; 20%), but the harmonic approximation itself wasn't tested. Converged again in cells eight times as large, in r²SCAN at the lower cutoff, 61 barriers moved by 0.10 eV (root mean square; 12% of their mean), and most where the defect rearranges the film widely. Nine more had saddles whose filled level lay over r²SCAN's conduction edge or within 0.3 eV of it, and at least four of those ionised. Even with their electrons kept at the defect, the nine fell by 25% on average (17% in HSE06 at those structures), and two by over 75%. At the same structures, 31 r²SCAN barriers differed in VASP by 0.05 eV (root mean square; 6%). Against the RPA at the same structures, 36 barriers of defects with H were on average 12% lower in r²SCAN, and 7 to 8% in HSE06 and DD-PBE0, while HISS's scattered by 12%. For 24 of bare vacancies, the root mean square difference was 5% in HSE06 and DD-PBE0, 10% in r²SCAN and 14% in HISS.", "lab_check": "We found no measured barrier or rate that is known to be this defect's, so these values are unchecked. Models of films' anneals and transistors' drift that were built on like calculations have missed their tests against measurements.", "cell": {"atoms": "In12 Ga36 Zn24 O96", "side_Å": 12.78, "film's_density_g/cm³": 5.48}, "site": "cell 3, site 142 (In2GaZn), an O that was chosen at random, apart from its cell's others", "charges": [{"charge": "+1", "start": {"vacant_O_site_in_the_perfect_film": {"its_metals_(and_how_many_O_each_has)": "Ga at 1.85 Å (4 O), In at 2.06 Å (5 O), In at 2.12 Å (5 O), Zn at 2.47 Å (5 O)", "Bader_charge_e": -1.31, "electron's_potential_energy_over_the_mean_at_O_eV": -0.04}, "hydrogen_is": "H on metal", "hydrogen": [{"nearest_O_Å": 2.63, "its_metals": "Ga at 1.66 Å (3 O), In at 1.97 Å (5 O)", "Bader_charge_e": -0.47}]}, "search": "50 relaxations at neighbouring places, 35 NEBs and 41 saddles", "hops": [{"hop": "H moves among the metals", "saddles_on_the_way": 4, "H_moves_Å": [2.97], "film's_change": {"furthest_move": "O by 3.17 Å", "move_over_0.5_Å": "20 O, 2 Ga, 2 In and 4 Zn", "bonds_broken": "6 In–O, 3 Ga–O and 10 Zn–O", "bonds_made": "5 In–O, 6 Ga–O and 3 Zn–O"}, "saddle": {"its_unstable_mode_moves_most": "H", "hydrogen": [{"nearest_O_Å": 2.359, "its_metals": "In at 1.82 Å (5 O), In at 2.26 Å (5 O)", "Bader_charge_e": -0.38}], "atoms_within_3.5_Å_of_the_moving_H_xyz": "H 0.00 0.00 0.00; In -0.86 1.55 0.41; In 0.69 -2.15 0.00; O -1.33 -1.91 -0.38; O 0.36 1.05 2.13; O 1.37 -1.06 -1.82; Ga -1.67 -0.74 -1.73; O -1.03 0.99 -2.09; O 2.10 1.51 -1.15; O -2.81 0.88 1.10; O 1.19 -1.54 2.68; In 0.79 1.71 -2.74; Ga 2.90 -0.06 -1.74; Ga -0.09 -0.16 3.40; O 0.55 3.30 0.77", "imaginary_wavenumber_cm⁻¹": 146}, "end": {"hydrogen_is": "H on metal", "hydrogen": [{"nearest_O_Å": 2.227, "its_metals": "In at 1.73 Å (5 O)", "Bader_charge_e": -0.37}]}, "end_over_the_start_eV": {"r²SCAN": 1.37, "HSE06": 1.25, "DD-PBE0": 1.2, "HISS": 1.17, "HSE06, relaxed": 1.24}, "barrier_eV": {"r²SCAN": 1.63, "HSE06": 1.52, "DD-PBE0": 1.48, "HISS": 1.48, "HSE06, relaxed": 1.5}, "barrier's_range_across_methods": {"eV": 0.15, "percent_of_their_mean": 10}, "zero-point_change_eV": 0.04, "rates": {"100 °C": {"prefactor_THz": 10.0, "log10_of_the_rate_per_second": {"r²SCAN": -9.0, "HSE06": -7.5, "DD-PBE0": -6.9, "HISS": -7.0, "HSE06, relaxed": -7.3}, "range_in_decades": 2.1, "H's_rate_over_D's": 1.3}, "250 °C": {"prefactor_THz": 13.0, "log10_of_the_rate_per_second": {"r²SCAN": -2.6, "HSE06": -1.5, "DD-PBE0": -1.1, "HISS": -1.2, "HSE06, relaxed": -1.4}, "range_in_decades": 1.5, "H's_rate_over_D's": 1.2}, "400 °C": {"prefactor_THz": 14.0, "log10_of_the_rate_per_second": {"r²SCAN": 0.9, "HSE06": 1.8, "DD-PBE0": 2.1, "HISS": 2.0, "HSE06, relaxed": 1.9}, "range_in_decades": 1.1, "H's_rate_over_D's": 1.1}}}, {"hop": "from H on metal to a hydroxyl", "saddles_on_the_way": 2, "H_moves_Å": [3.56], "film's_change": {"furthest_move": "Ga by 1.56 Å", "move_over_0.5_Å": "3 Ga, 9 O, 1 In and 4 Zn", "bonds_broken": "4 In–O, 3 Ga–O and 5 Zn–O", "bonds_made": "1 In–O, 2 Ga–O and 2 Zn–O"}, "saddle": {"its_unstable_mode_moves_most": "H", "hydrogen": [{"nearest_O_Å": 1.554, "its_metals": "Ga at 1.85 Å (3 O), In at 1.90 Å (3 O), Zn at 2.21 Å (4 O)", "Bader_charge_e": -0.18}], "atoms_within_3.5_Å_of_the_moving_H_xyz": "H 0.00 0.00 0.00; O -1.03 0.33 -1.12; Ga -0.30 -1.47 1.09; In 1.76 0.63 0.29; Zn -1.94 0.95 0.47; O -1.99 -0.77 1.31; O 1.59 0.69 -1.85; O -0.11 -2.57 -0.38; Zn -1.29 -1.66 -1.76; In -0.17 1.96 -2.16; O -1.00 2.28 1.67; O 1.29 2.72 0.02; O 2.54 -1.87 0.93", "imaginary_wavenumber_cm⁻¹": 1020}, "end": {"hydrogen_is": "a hydroxyl", "hydrogen": [{"nearest_O_Å": 0.974, "next_O_Å": 2.08, "between_those_O_Å": 3.05, "nearest_O's_metals": "Zn at 2.00 Å (4 O), In at 2.17 Å (5 O), Zn at 2.22 Å (5 O)", "Bader_charge_e": 0.58}], "trapped_electrons": {"of_the_highest_filled_level": "In with 3 O has 19% (and gains 0.70 e), Ga with 3 O has 14% (and gains 0.49 e)", "closest_of_those_metals": "In–Ga at 2.68 Å, against 3.45 in the perfect film"}}, "end_over_the_start_eV": {"r²SCAN": -0.02, "HSE06": -0.32, "DD-PBE0": -0.4, "HISS": -0.54, "HSE06, relaxed": -0.32}, "barrier_eV": {"r²SCAN": 1.64, "HSE06": 1.51, "DD-PBE0": 1.48, "HISS": 1.45, "HSE06, relaxed": 1.51}, "barrier's_range_across_methods": {"eV": 0.19, "percent_of_their_mean": 13}, "zero-point_change_eV": 0.03, "rates": {"100 °C": {"prefactor_THz": 13.0, "log10_of_the_rate_per_second": {"r²SCAN": -9.0, "HSE06": -7.3, "DD-PBE0": -6.9, "HISS": -6.4, "HSE06, relaxed": -7.3}, "range_in_decades": 2.6, "H's_rate_over_D's": 2.5}, "250 °C": {"prefactor_THz": 10.0, "log10_of_the_rate_per_second": {"r²SCAN": -2.8, "HSE06": -1.5, "DD-PBE0": -1.3, "HISS": -0.9, "HSE06, relaxed": -1.5}, "range_in_decades": 1.8, "H's_rate_over_D's": 1.8}, "400 °C": {"prefactor_THz": 9.4, "log10_of_the_rate_per_second": {"r²SCAN": 0.7, "HSE06": 1.7, "DD-PBE0": 1.9, "HISS": 2.1, "HSE06, relaxed": 1.7}, "range_in_decades": 1.4, "H's_rate_over_D's": 1.6}}}, {"hop": "from H on metal to a hydroxyl", "saddles_on_the_way": 1, "H_moves_Å": [2.39], "film's_change": {"furthest_move": "In by 1.07 Å", "move_over_0.5_Å": "1 In and 1 O", "bonds_broken": "2 In–O and 3 Ga–O"}, "saddle": {"its_unstable_mode_moves_most": "H", "hydrogen": [{"nearest_O_Å": 1.41, "next_O_Å": 2.48, "between_those_O_Å": 3.27, "nearest_O's_metals": "Zn at 2.03 Å (5 O), In at 2.12 Å (5 O), In at 2.15 Å (5 O)", "its_metals": "Ga at 1.83 Å (3 O), In at 2.00 Å (5 O)", "Bader_charge_e": -0.05}], "atoms_within_3.5_Å_of_the_moving_H_xyz": "H 0.00 0.00 0.00; O 0.60 0.43 -1.20; Ga -0.65 -1.13 1.29; In 1.79 0.72 0.53; O -0.69 -2.37 -0.14; O -2.14 0.49 -1.14; Zn -2.29 1.18 0.71; In -0.79 1.92 -1.88; O 1.99 -1.67 1.20; Zn -1.82 -1.59 -1.55; O -2.40 -0.55 1.51; O 1.09 2.74 0.40; Zn 1.01 -0.65 -2.87; In 1.23 -3.05 -0.30; O -1.37 2.47 1.96", "imaginary_wavenumber_cm⁻¹": 1392}, "end": {"hydrogen_is": "a hydroxyl", "hydrogen": [{"nearest_O_Å": 0.981, "next_O_Å": 1.85, "between_those_O_Å": 2.82, "nearest_O's_metals": "Zn at 2.21 Å (5 O), In at 2.23 Å (5 O), In at 2.36 Å (3 O)", "Bader_charge_e": 0.58}], "trapped_electrons": {"of_the_highest_filled_level": "In with 3 O has 23% (and gains 0.78 e), Ga with 3 O has 13% (and gains 0.39 e)", "closest_of_those_metals": "In–Ga at 2.65 Å, against 3.45 in the perfect film"}}, "end_over_the_start_eV": {"r²SCAN": -0.51, "HSE06": -0.68, "DD-PBE0": -0.69, "HISS": -0.71, "HSE06, relaxed": -0.68}, "barrier_eV": {"r²SCAN": 1.67, "HSE06": 1.74, "DD-PBE0": 1.8, "HISS": 1.97, "HSE06, relaxed": 1.73}, "barrier's_range_across_methods": {"eV": 0.3, "percent_of_their_mean": 17}, "zero-point_change_eV": -0.08, "rates": {"100 °C": {"prefactor_THz": 7900.0, "log10_of_the_rate_per_second": {"r²SCAN": -6.7, "HSE06": -7.6, "DD-PBE0": -8.5, "HISS": -10.7, "HSE06, relaxed": -7.5}, "range_in_decades": 4.0, "H's_rate_over_D's": 5.3}, "250 °C": {"prefactor_THz": 1900.0, "log10_of_the_rate_per_second": {"r²SCAN": -0.8, "HSE06": -1.5, "DD-PBE0": -2.1, "HISS": -3.7, "HSE06, relaxed": -1.4}, "range_in_decades": 2.9, "H's_rate_over_D's": 2.3}, "400 °C": {"prefactor_THz": 1200.0, "log10_of_the_rate_per_second": {"r²SCAN": 2.5, "HSE06": 2.1, "DD-PBE0": 1.6, "HISS": 0.3, "HSE06, relaxed": 2.1}, "range_in_decades": 2.2, "H's_rate_over_D's": 1.9}}, "notes": ["Its prefactor is unusually large, as the modes are much softer at the saddle. The harmonic rate may be too high."]}], "notes": ["The search ended while the defect was still finding lower forms, so few of this one's hops were tried."]}], "note_on_the_runs": "A run of rough relaxations has up to four, with the time of all and the steps of the longest.", "run_times": ["rough r²SCAN relaxations of a search, in our DFT code, 9 runs (168 atoms): 320 to 704 s each on 8 vCPUs (AMD EPYC).", "rough r²SCAN bands, with their saddles and descents, in our DFT code, 35 runs (168 atoms): 179 to 1,908 s each on 8 vCPUs (AMD EPYC, Intel Xeon).", "rough r²SCAN relaxations of a search, in our DFT code, 8 runs (168 atoms): 600 to 984 s each on 4 vCPUs (Intel Xeon).", "r²SCAN saddle search and single point, in our DFT code, 3 runs (168 atoms): 244 to 354 s each on 8 vCPUs (AMD EPYC, Intel Xeon).", "single points in HSE06, DD-PBE0, HISS, with the search for lower states, in our DFT code, 4 runs (168 atoms): 43 to 53 s each on one H100.", "HSE06 saddle search and single point, in our DFT code, 2 runs (168 atoms): 33 to 36 s each on one H100.", "r²SCAN relaxation and single point, in our DFT code, 3 runs (168 atoms): 190 to 280 s each on 8 vCPUs (AMD EPYC, Intel Xeon).", "HSE06 relaxation and single point, in our DFT code, 2 runs (168 atoms): 27 to 29 s each on one H100.", "the whole cell's rough r²SCAN force constants, by finite differences, in our DFT code, 3 runs (168 atoms): 192 to 217 s each on one H100.", "single points in HSE06, DD-PBE0, HISS, with the search for lower states, in our DFT code, 2 runs (168 atoms): 38 to 56 s each on one H200.", "HSE06 saddle search and single point, in our DFT code (168 atoms): 31 s on one H200.", "HSE06 relaxation and single point, in our DFT code (168 atoms): 24 s on one H200.", "the whole cell's rough r²SCAN force constants, by finite differences, in our DFT code (168 atoms): 171 s on one H200."]}